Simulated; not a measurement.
{"formula": "Tl6AtBr5", "space_group": "C2/m", "property": "orbital make-up of the electronic states", "method": {"name": "r²SCAN+rVV10, with Löwdin's projections of the states", "program": "our DFT code", "known_error": "In our tests on 61 crystals, our DFT code and VASP agreed within 0.05 eV on a centre and 1 point on a share nine times in ten, but another choice of orbitals often changes a share by 10 to 60% of itself, and typically moves a centre by 0.1 eV, or by 0.3 for an early metal's d and 0.7 for a metal's p."}, "notes": ["Our DFT code projects the states on free atoms' orbitals, made orthogonal by Löwdin's method, and our own script averages over energy, so counts and shares are approximate.", "A shell's centre is the mean energy of the middle 80% of its filled states, over all its element's atoms, and its marks are the means around their 10% and 90% points. Its count includes its share of the bonds, so a formally empty shell has one too.", "Energies are from the valence-band top, and states are counted down to −17 eV. A shell may have gaps between its marks, so its centre is a mean and needn't be a level. Weight in a distant band can pull a mark far out, and the centre too.", "The shares of the highest filled and the lowest empty state are means over any states that are degenerate with them. Those within 0.3 eV can differ, since a flatter band nearby can outweigh that state.", "The rest of the states lies in shells that aren't named, such as most elements' outer s, or in no orbital, as between the atoms.", "These states are calculated without spin–orbit coupling, which would split At 6p, Br 4p and Tl 6p.", "The remaining notes are on the crystal's structure and ground state.", "Nearly all the compounds of At from which the hull is built are copies of like elements' compounds, so a missing competing phase is likelier than usual.", "Spin–orbit coupling, left out unless a result names it, is strong in At. In our r²SCAN tests it raised four astatides' formation energies by 0.2 eV per At atom, lowered KAtF₄'s by as much, and narrowed the astatides' gaps by up to 0.9 eV.", "Without spin–orbit coupling, the gap in r²SCAN+rVV10 of a halide of Tl or Pb is typically about 10% too narrow.", "With spin–orbit coupling a gap in r²SCAN+rVV10 is usually too narrow, so it needn't be nearer the real one than the gap without."], "structure": {"cell": {"a": 8.089, "b": 14.335, "c": 8.188, "beta": 110.3}, "sites": [["Tl", "4i", 0.2696, 0, 0.7511], ["Tl", "8j", 0.2367, 0.3258, 0.7376], ["At", "2a", 0, 0, 0], ["Br", "2d", 0, 0.5, 0.5], ["Br", "4g", 0, 0.3257, 0], ["Br", "4h", 0, 0.1539, 0.5]], "relaxed_in": "r²SCAN+rVV10", "starting_structure": "a guess, made by putting other elements into another crystal's structure, with its cell estimated from like compounds, by learned potentials and a fit to DFT's volumes"}, "values": {"filled_shells": {"Tl 6s": {"electrons_per_atom": 1.9, "centre_eV": -4.1, "lower_mark_eV": -5.3, "upper_mark_eV": -0.7}, "Tl 6p": {"electrons_per_atom": 0.8, "centre_eV": null, "lower_mark_eV": null, "upper_mark_eV": -1.2}, "At 6p": {"electrons_per_atom": 5.1, "centre_eV": -1.4, "lower_mark_eV": -3.7, "upper_mark_eV": -0.5}, "Br 4p": {"electrons_per_atom": 5.4, "centre_eV": -2.14, "lower_mark_eV": -4.0, "upper_mark_eV": -1.0}}, "shares_within_0.3_eV_of_the_valence_band_top_percent": {"Br 4p": 40, "Tl 6s": 32, "At 6p": 24, "Tl 6p": 4, "the rest": 1}, "shares_within_0.3_eV_of_the_conduction_band_bottom_percent": {"Tl 6p": 82, "Br 4p": 2, "Tl 6s": 1, "At 6p": 1, "the rest": 14}, "shares_of_the_highest_filled_state_percent": {"Br 4p": 43, "Tl 6s": 35, "At 6p": 21, "Tl 6p": 1, "the rest": 1}, "shares_of_the_lowest_empty_state_percent": {"Tl 6p": 85, "the rest": 15}}, "ground_state": {"method": "r²SCAN+rVV10", "program": "our DFT code", "energy_above_hull_meV_per_atom": 36, "magnetic_order": "none"}, "notes_on_the_results": {"notes": ["Part of Tl 6p lies far down, among the s bands, which pull its lower mark down to −14.4 eV, and can pull its centre too, which comes out at −4.01 eV, so neither is given as a value."]}, "run_times": {"this_property": ["Our DFT code, r²SCAN+rVV10 single point with density of states (12 atoms, 4×4×4 k-mesh, 648-point k-mesh for the density of states): 61 s on 16 vCPUs (Intel Xeon)."]}}